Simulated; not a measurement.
{"formula": "RaLa2CoS5", "space_group": "I4/mcm", "property": "effective masses", "method": {"name": "r²SCAN without spin–orbit coupling or phonons, as the bare bands' conductivity masses, averaged over each edge's carriers at 300 K", "program": "The DFT code and BoltzTraP2 26.3.1", "known_error": "We have no test on magnets or on bands as narrow as its electrons', whose masses depend strongly on the functional, and whose real carriers often hop as small polarons."}, "notes": ["A carrier's mass is the harmonic mean over directions.", "The distance to the next band is the least at one k-point, among the states within 0.1 eV of the edge.", "The moments are held in their order, which a real crystal may have lost at 300 K. Another order, even of nearly the same energy, can halve or double a heavy mass.", "Coordinates of k are in the reciprocal axes of the conventional cell.", "The remaining notes are on the crystal's structure and ground state.", "Nearly all the compounds of Ra from which the hull is built are copies of like elements' compounds, so a missing competing phase is likelier than usual.", "r²SCAN can choose the wrong magnetic order, or give one to a crystal that really has none."], "caution": "Some of these results are doubtful; see the notes after them.", "structure": {"cell": {"a": 8.029, "c": 13.708}, "sites": [["Ra", "4a", 0, 0, 0.25], ["La", "8h", 0.165, 0.665, 0], ["Co", "4b", 0, 0.5, 0.25], ["S", "4c", 0, 0, 0], ["S", "16l", 0.1449, 0.6449, 0.3639]], "relaxed_in": "r²SCAN", "starting_structure": "a guess, made by putting other elements into another crystal's structure, with its cell estimated from like compounds, by learned potentials and a fit to DFT's volumes"}, "values": {"electron_mass_mₑ": 3.7, "electron_masses_by_direction_mₑ": {"in the ab plane": 4.5, "along c": 2.7}, "electron_density_of_states_mass_mₑ": 3.6, "effective_density_of_conduction_states_at_300_K_per_cm3": 1.7e+20, "conduction_bottom_at": "zone-boundary point k = (0, 0, 1)", "distance_to_the_next_conduction_band_of_its_spin_eV": 0.41, "hole_mass_mₑ": 1.8, "hole_masses_by_direction_mₑ": {"in the ab plane": 1.8, "along c": 1.9}, "hole_density_of_states_mass_mₑ": 3.6, "effective_density_of_valence_states_at_300_K_per_cm3": 1.7e+20, "valence_top_at": "near k = (0.27, 0.27, 0)", "distance_to_the_next_valence_band_of_its_spin_eV": 0.09}, "ground_state": {"method": "r²SCAN", "program": "dft", "energy_above_hull_meV_per_atom": 0, "magnetic_order": "antiferromagnetic"}, "notes_on_the_results": {"notes": ["The gap of these bands, 1.22 eV, is well under HSE06's, 2.49, but HSE06 can overstate the gaps of such compounds, so either may be the nearer.", "The remaining notes are on the crystal's structure and ground state.", "Without a U, the gap in r²SCAN of a compound with moments on an open d shell can be several times too narrow."]}, "run_times": {"this_property": ["r²SCAN single point with band energies, 6 runs (18 atoms, 5×5×5 k-mesh, spin-polarised): from 84 s (bands at 1 k-point) to 9.2 min (bands at 320 k-points) on 16 vCPUs (Intel Xeon), summing to 23 min.", "BoltzTraP2, band interpolation and Boltzmann transport (18 atoms, 12 bands, 273 irreducible k-points): 6 s on 4 vCPUs (AMD EPYC).", "Together these used 6.2 vCPU-hours."]}}